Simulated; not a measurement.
{"material": "amorphous Al₆₃Si₂₁Sc₁₆ oxide", "family": "silicate, aluminate and oxynitride glasses", "design": {"Al": 63, "Mg": 0, "Sr": 0, "La": 0, "Y": 0, "Sc": 16, "Ta": 0, "Ti": 0, "nitrogen": 0}, "nominal_atomic_percent": {"Al": 24.18, "Si": 8.06, "Sc": 6.14, "O": 61.61}, "method": "One small cell of this glass, which a learned potential quenched from the melt. r²SCAN in the DFT code relaxed the atoms without spin, in a cell whose volume the potential had set, and HSE06 was run on the result. A gap lies between a cell's highest filled and lowest empty levels at Γ, so tail and defect states count. The formation energy is from the elements' crystals and O₂ and N₂ molecules, with no correction. The quench is many orders of magnitude faster than any real melt's, and the glass has no hydrogen or pores, so a deposited film may be denser or lighter. This composition may crystallise or unmix when it is really melted.", "check_against_measurements": "None of these values has been checked against measurements.", "atoms_in_the_cell": {"Al": 19, "O": 50, "Sc": 5, "Si": 7}, "shows_crystalline_order": false, "formation_energy_ev_per_atom": -3.16, "r2scan_gap_ev": 4.263, "hse06_gap_ev": 5.487, "relaxation": {"converged": true, "steps": 8, "energy_change_ev": -0.081, "largest_force_left_ev_per_angstrom": 0.031}, "structure_from_the_learned_potential": {"cubic_cell_side_angstrom": 9.982, "positions_angstrom": {"Al": [[6.133, 1.49, 7.013], [8.134, 0.706, 9.422], [0.787, 4.275, 4.861], [0.534, 0.432, 8.19], [6.495, 5.006, 3.619], [6.219, 9.605, 4.546], [8.604, 9.571, 2.669], [2.316, 4.228, 9.206], [1.345, 8.553, 5.975], [9.606, 3.262, 7.528], [5.543, 2.883, 9.67], [1.283, 7.943, 2.91], [0.092, 1.247, 5.09], [7.917, 2.094, 2.449], [9.947, 7.912, 0.215], [3.469, 0.916, 5.238], [5.153, 5.847, 9.226], [2.555, 7.221, 8.662], [4.304, 8.057, 6.217]], "O": [[3.986, 8.048, 8.016], [3.772, 1.27, 3.206], [6.785, 1.841, 8.927], [6.414, 0.925, 3.131], [1.605, 4.096, 0.786], [0.398, 3.866, 3.225], [2.608, 6.747, 3.066], [1.714, 1.074, 4.355], [1.33, 7.436, 7.366], [8.458, 7.692, 6.725], [0.065, 2.855, 5.831], [3.002, 9.207, 5.741], [4.97, 8.615, 3.789], [4.806, 9.686, 1.259], [2.297, 9.289, 2.427], [2.981, 2.004, 6.527], [7.061, 3.587, 2.779], [9.059, 3.172, 1.227], [9.878, 5.624, 5.56], [3.707, 6.602, 5.55], [5.236, 0.864, 5.5], [5.967, 5.79, 7.675], [8.288, 4.47, 7.508], [0.429, 0.056, 6.438], [1.356, 1.771, 1.821], [7.756, 8.771, 3.996], [0.922, 4.336, 8.099], [9.067, 1.119, 3.602], [3.702, 2.995, 8.946], [4.81, 5.532, 3.381], [9.565, 9.397, 9.264], [6.1, 4.543, 0.046], [5.135, 2.267, 1.219], [0.54, 8.049, 4.494], [7.568, 0.427, 6.529], [7.023, 5.306, 5.292], [7.706, 6.087, 2.813], [6.042, 8.439, 6.192], [9.043, 6.428, 9.735], [2.506, 4.516, 4.643], [4.723, 0.784, 8.105], [7.077, 9.137, 8.665], [3.355, 5.636, 8.992], [9.74, 8.335, 1.978], [1.689, 7.628, 0.119], [8.093, 0.635, 1.254], [9.384, 1.774, 8.434], [2.134, 0.802, 8.723], [5.167, 7.227, 0.365], [6.112, 3.228, 6.739]], "Sc": [[7.936, 5.026, 1.092], [5.156, 9.05, 9.34], [4.321, 7.796, 2.216], [9.647, 6.157, 7.614], [8.568, 6.924, 4.631]], "Si": [[3.395, 5.773, 4.223], [7.383, 8.86, 7.058], [0.65, 3.279, 1.764], [3.317, 1.631, 8.04], [5.088, 1.024, 2.186], [6.778, 4.689, 6.811], [2.2, 0.854, 2.811]]}}, "structure_relaxed_by_dft": {"cubic_cell_side_angstrom": 9.982, "positions_angstrom": {"Al": [[6.123, 1.485, 6.992], [8.146, 0.71, 9.422], [0.774, 4.279, 4.844], [0.551, 0.436, 8.211], [6.476, 4.985, 3.627], [6.209, 9.606, 4.504], [8.626, 9.551, 2.675], [2.324, 4.224, 9.194], [1.354, 8.557, 5.989], [9.609, 3.266, 7.524], [5.551, 2.897, 9.668], [1.289, 7.945, 2.943], [0.096, 1.239, 5.102], [7.924, 2.083, 2.441], [0.005, 7.912, 0.224], [3.47, 0.919, 5.241], [5.156, 5.863, 9.23], [2.565, 7.224, 8.67], [4.299, 8.036, 6.231]], "O": [[3.993, 8.047, 8.022], [3.77, 1.273, 3.195], [6.793, 1.834, 8.956], [6.408, 0.943, 3.11], [1.585, 4.097, 0.764], [0.368, 3.892, 3.199], [2.612, 6.762, 3.092], [1.72, 1.079, 4.363], [1.314, 7.451, 7.398], [8.451, 7.689, 6.714], [0.059, 2.859, 5.822], [3.013, 9.207, 5.753], [4.968, 8.607, 3.75], [4.784, 9.711, 1.246], [2.298, 9.289, 2.446], [3.0, 2.021, 6.52], [7.095, 3.602, 2.744], [9.054, 3.138, 1.21], [9.858, 5.632, 5.545], [3.697, 6.585, 5.574], [5.243, 0.865, 5.468], [5.965, 5.785, 7.676], [8.291, 4.474, 7.512], [0.444, 0.067, 6.456], [1.349, 1.765, 1.821], [7.742, 8.759, 3.976], [0.922, 4.35, 8.083], [9.067, 1.107, 3.606], [3.714, 2.993, 8.931], [4.798, 5.48, 3.416], [9.571, 9.395, 9.273], [6.114, 4.558, 0.046], [5.131, 2.291, 1.219], [0.529, 8.065, 4.512], [7.559, 0.419, 6.533], [7.022, 5.302, 5.297], [7.693, 6.073, 2.824], [6.031, 8.438, 6.165], [9.092, 6.431, 9.733], [2.485, 4.517, 4.641], [4.739, 0.783, 8.075], [7.063, 9.109, 8.657], [3.355, 5.638, 8.995], [9.758, 8.308, 1.987], [1.731, 7.651, 0.137], [8.104, 0.606, 1.26], [9.402, 1.779, 8.443], [2.153, 0.807, 8.726], [5.153, 7.252, 0.361], [6.107, 3.225, 6.752]], "Sc": [[7.933, 4.986, 1.134], [5.161, 9.055, 9.34], [4.238, 7.865, 2.194], [9.638, 6.149, 7.63], [8.533, 6.904, 4.655]], "Si": [[3.398, 5.761, 4.232], [7.36, 8.851, 7.047], [0.643, 3.271, 1.749], [3.341, 1.628, 8.026], [5.08, 1.045, 2.172], [6.778, 4.686, 6.817], [2.202, 0.865, 2.82]]}}, "run_times": ["a learned potential's quench at 7 K/ps in LAMMPS, 4 melts to a run, 4 runs (399 to 401 atoms): 3,397 to 5,427 s each on 4 vCPUs (AMD EPYC, Intel Xeon).", "a learned potential's quench of 6 small cells in LAMMPS (78 atoms): 309 s on 4 vCPUs (AMD EPYC).", "r²SCAN relaxation, 6 runs (78 to 81 atoms): 14 to 43 s each on 16 vCPUs (AMD EPYC).", "r²SCAN single point, 6 runs (78 to 81 atoms): 5 to 9 s each on 16 vCPUs (AMD EPYC, Intel Xeon).", "HSE06 single point, 6 runs (78 to 81 atoms): 15 to 28 s each on 16 vCPUs (AMD EPYC, Intel Xeon)."]}